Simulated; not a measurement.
{"series": "Paramagnetic pairs with a vacancy of B in cubic BN, at the charge 0", "what_changes": "its partner (a small v is a vacancy)", "about": "These values are gathered from the members' own records, and the series may have further members that aren't given here. A pair of members is compared in the methods that have both. The methods disagree on it if two put it in opposite orders, each by more than any stated margin, and it's otherwise too close to tell if one is within that margin. Signs are counted likewise. A percentage is null where the mean size is within the margin. Agreement between methods doesn't show that they're right.", "quantities": [{"quantity": "the principal hyperfine coupling of ¹¹B, for the shell and along the axis where it's largest in HSE06, in MHz", "methods_and_checks": ["These are calculated by DFT in VASP, in HSE06, a dielectric-dependent PBE0, r²SCAN and PBEsol, all at HSE06's static structure, with no spin–orbit coupling. Even in the hybrids, a small isotropic part can be off by tens of per cent or more for that reason, as each record's tests on radicals show. Each cell has one k-point. For the same spin density a coupling goes as 1/S. Against measured couplings, HSE06's median error in size was 7% for nuclei other than transition-metal guests' own, which passed our check, and 39% for those, which missed it: d³ and d⁵ ions were too small, and the d⁷ and d⁸ ions of Co, Ni and Cu too large."], "members": [{"member": "Be_B, S = 1", "note": "another state is close; has opposed spins", "HSE06": -12.7}, {"member": "C_B, S = 1", "HSE06": -10.1, "DD-PBE0": -9.87, "r²SCAN": -11.1, "PBEsol": -7.49}, {"member": "C_N, S = 1", "HSE06": -9.8, "DD-PBE0": -9.59, "r²SCAN": -11.0, "PBEsol": -7.2}, {"member": "H_i, S = 1", "HSE06": -9.84, "DD-PBE0": -9.63, "r²SCAN": -10.9, "PBEsol": -7.25}, {"member": "O_N, S = 1", "HSE06": -9.92, "DD-PBE0": -9.7, "r²SCAN": -11.1, "PBEsol": -7.53}, {"member": "Si_B, S = 1", "HSE06": -11.9, "DD-PBE0": -11.6, "r²SCAN": -13.3, "PBEsol": -8.83}]}, {"quantity": "the principal hyperfine coupling of ¹⁴N, for the shell and along the axis where it's largest in HSE06, in MHz", "methods_and_checks": ["These are calculated by DFT in VASP, in HSE06, a dielectric-dependent PBE0, r²SCAN and PBEsol, all at HSE06's static structure, with no spin–orbit coupling. Even in the hybrids, a small isotropic part can be off by tens of per cent or more for that reason, as each record's tests on radicals show. Each cell has one k-point. For the same spin density a coupling goes as 1/S. Against measured couplings, HSE06's median error in size was 7% for nuclei other than transition-metal guests' own, which passed our check, and 39% for those, which missed it: d³ and d⁵ ions were too small, and the d⁷ and d⁸ ions of Co, Ni and Cu too large."], "members": [{"member": "Be_B, S = 1", "note": "another state is close; has opposed spins", "HSE06": 57.7}, {"member": "C_B, S = 1", "HSE06": 55.2, "DD-PBE0": 54.3, "r²SCAN": 59.1, "PBEsol": 44.7}, {"member": "C_N, S = 1", "HSE06": 55.6, "DD-PBE0": 54.5, "r²SCAN": 59.7, "PBEsol": 42.4}, {"member": "H_i, S = 1", "HSE06": 49.9, "DD-PBE0": 48.9, "r²SCAN": 52.7, "PBEsol": 38.0}, {"member": "O_N, S = 1", "HSE06": 54.8, "DD-PBE0": 53.8, "r²SCAN": 58.5}, {"member": "Si_B, S = 1", "HSE06": 62.5, "DD-PBE0": 61.4, "r²SCAN": 70.0, "PBEsol": 49.0}]}]}